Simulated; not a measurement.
{"series": "Ordered monolayers: R = butyl; bare monoclinic HfO₂(001); 2.53 molecules per nm²", "what_changes": "the head", "about": "These values are gathered from the members' own records, and the series may have further members that aren't given here. A pair of members is compared in the methods that have both. The methods disagree on it if two put it in opposite orders, each by more than any stated margin, and it's otherwise too close to tell if one is within that margin. Signs are counted likewise. A percentage is null where the mean size is within the margin. Agreement between methods doesn't show that they're right.", "quantities": [{"quantity": "the energy of the equation, per molecule, in eV", "methods_and_checks": ["Plane-wave PAW DFT in VASP 6.6.1, at 0 K with no vibrations. rev-vdW-DF2 relaxed the structures, and r²SCAN+rVV10, optB88-vdW and BEEF-vdW are single points on those. These calculations missed our marks against measured monolayers, as their changes of work function are off by 69 to 87%, mostly too negative, and their energies are unchecked. A second, harder search of 55 random layers found a packing over 0.1 eV lower for 3 of them, by up to 0.3 eV (16%). It moved their changes of work function, which depend strongly on the packing, by about 0.14 eV (12%) on average, and by up to 1.6 eV."], "members": [{"member": "R–COOH → RCOO* + H*", "note": "One of the face's O has moved by 2.1 Å under the layer, and the values include that change of the face.", "rev-vdW-DF2": -2.79, "r²SCAN+rVV10": -3.1, "optB88-vdW": -3.04, "BEEF-vdW": -2.26}, {"member": "R–NH₂ → RNH₂*", "note": "One of the face's O has moved by 1.7 Å under the layer, and the values include that change of the face.", "rev-vdW-DF2": -1.96, "r²SCAN+rVV10": -2.09, "optB88-vdW": -2.17, "BEEF-vdW": -1.57}, {"member": "R–OH → RO* + H*", "rev-vdW-DF2": -2.37, "r²SCAN+rVV10": -2.59, "optB88-vdW": -2.56, "BEEF-vdW": -1.89}, {"member": "R–PO(OH)₂ → RPO₃H* + H*", "note": "Protons moved as it relaxed. In each cell the molecules have given 4 to the face, where by the equation they give 2. The values are of the relaxed structure. One of the face's O has moved by 2.8 Å under the layer, and the values include that change of the face.", "rev-vdW-DF2": -3.91, "r²SCAN+rVV10": -4.4, "optB88-vdW": -4.16, "BEEF-vdW": -3.04}, {"member": "R–SH → RS* + H*", "rev-vdW-DF2": -1.73, "r²SCAN+rVV10": -1.97, "optB88-vdW": -1.9, "BEEF-vdW": -1.28}, {"member": "R–SO₃H → RSO₃* + H*", "note": "One of the face's O has moved by 2.1 Å under the layer, and the values include that change of the face.", "rev-vdW-DF2": -3.15, "r²SCAN+rVV10": -3.49, "optB88-vdW": -3.42, "BEEF-vdW": -2.65}], "agreement": {"margin": 0.1, "all methods": {"on_each_member's_sign": {"agree": 6, "disagree": 0}, "on_each_pair's_order": {"agree": 15, "disagree": 0}}, "r²SCAN+rVV10 against rev-vdW-DF2": {"on_each_member's_sign": {"agree": 6, "disagree": 0}, "on_each_pair's_order": {"agree": 15, "disagree": 0}, "mean_difference": -0.288, "mean_absolute_difference_as_percent_of_the_mean_size": 10.9, "mean_absolute_difference_in_changes_between_members_as_percent_of_their_mean_size": 15.0}, "optB88-vdW against rev-vdW-DF2": {"on_each_member's_sign": {"agree": 6, "disagree": 0}, "on_each_pair's_order": {"agree": 15, "disagree": 0}, "mean_difference": -0.223, "mean_absolute_difference_as_percent_of_the_mean_size": 8.4, "mean_absolute_difference_in_changes_between_members_as_percent_of_their_mean_size": 4.8}, "BEEF-vdW against rev-vdW-DF2": {"on_each_member's_sign": {"agree": 6, "disagree": 0}, "on_each_pair's_order": {"agree": 15, "disagree": 0}, "mean_difference": 0.537, "mean_absolute_difference_as_percent_of_the_mean_size": 20.2, "mean_absolute_difference_in_changes_between_members_as_percent_of_their_mean_size": 17.9}}}, {"quantity": "the change of work function, in eV", "methods_and_checks": ["Plane-wave PAW DFT in VASP 6.6.1, at 0 K with no vibrations. rev-vdW-DF2 relaxed the structures, and r²SCAN+rVV10, optB88-vdW and BEEF-vdW are single points on those. These calculations missed our marks against measured monolayers, as their changes of work function are off by 69 to 87%, mostly too negative, and their energies are unchecked. A second, harder search of 55 random layers found a packing over 0.1 eV lower for 3 of them, by up to 0.3 eV (16%). It moved their changes of work function, which depend strongly on the packing, by about 0.14 eV (12%) on average, and by up to 1.6 eV."], "members": [{"member": "R–COOH → RCOO* + H*", "note": "One of the face's O has moved by 2.1 Å under the layer, and the values include that change of the face.", "rev-vdW-DF2": -2.03, "r²SCAN+rVV10": -2.06, "optB88-vdW": -2.03, "BEEF-vdW": -1.98}, {"member": "R–NH₂ → RNH₂*", "note": "One of the face's O has moved by 1.7 Å under the layer, and the values include that change of the face.", "rev-vdW-DF2": -2.19, "r²SCAN+rVV10": -2.23, "optB88-vdW": -2.2, "BEEF-vdW": -2.19}, {"member": "R–OH → RO* + H*", "rev-vdW-DF2": -1.48, "r²SCAN+rVV10": -1.48, "optB88-vdW": -1.48, "BEEF-vdW": -1.44}, {"member": "R–PO(OH)₂ → RPO₃H* + H*", "note": "Protons moved as it relaxed. In each cell the molecules have given 4 to the face, where by the equation they give 2. The values are of the relaxed structure. One of the face's O has moved by 2.8 Å under the layer, and the values include that change of the face.", "rev-vdW-DF2": -2.5, "r²SCAN+rVV10": -2.52, "optB88-vdW": -2.51, "BEEF-vdW": -2.43}, {"member": "R–SH → RS* + H*", "rev-vdW-DF2": -1.35, "r²SCAN+rVV10": -1.34, "optB88-vdW": -1.35, "BEEF-vdW": -1.3}, {"member": "R–SO₃H → RSO₃* + H*", "note": "One of the face's O has moved by 2.1 Å under the layer, and the values include that change of the face.", "rev-vdW-DF2": -1.76, "r²SCAN+rVV10": -1.76, "optB88-vdW": -1.76, "BEEF-vdW": -1.7}], "agreement": {"margin": 0.3, "all methods": {"on_each_member's_sign": {"agree": 6, "disagree": 0}, "on_each_pair's_order": {"agree": 10, "disagree": 0, "too_close_to_tell": 5}}, "r²SCAN+rVV10 against rev-vdW-DF2": {"on_each_member's_sign": {"agree": 6, "disagree": 0}, "on_each_pair's_order": {"agree": 10, "disagree": 0, "too_close_to_tell": 5}, "mean_difference": -0.0133, "mean_absolute_difference_as_percent_of_the_mean_size": 0.9, "mean_absolute_difference_in_changes_between_members_as_percent_of_their_mean_size": 4.4}, "optB88-vdW against rev-vdW-DF2": {"on_each_member's_sign": {"agree": 6, "disagree": 0}, "on_each_pair's_order": {"agree": 11, "disagree": 0, "too_close_to_tell": 4}, "mean_difference": -0.00333, "mean_absolute_difference_as_percent_of_the_mean_size": 0.2, "mean_absolute_difference_in_changes_between_members_as_percent_of_their_mean_size": 1.0}, "BEEF-vdW against rev-vdW-DF2": {"on_each_member's_sign": {"agree": 6, "disagree": 0}, "on_each_pair's_order": {"agree": 10, "disagree": 0, "too_close_to_tell": 5}, "mean_difference": 0.045, "mean_absolute_difference_as_percent_of_the_mean_size": 2.4, "mean_absolute_difference_in_changes_between_members_as_percent_of_their_mean_size": 5.0}}}]}